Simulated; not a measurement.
{"property": "ideal tensile strength", "host": "WC", "host_structure": "WC-type", "load": "tension along [2 -1 -1 0]", "hydrostatic_pressure_GPa": 8, "series": ["The ideal strength of WC-type WC in tension along [2 -1 -1 0], by pressure"], "definition": "The crystal is stretched along [2 -1 -1 0], which is z, with its atoms and the other five stresses relaxed. The x axis is along [0 0 0 1]. The pressure, which is negative in tension, is applied first and kept. Strains are from that state, and stresses are beyond it. The ideal strength is the first peak of the true stress against the engineering strain, along a path that keeps the cell's periodicity and the symmetry that the load leaves. It is an upper bound for a crystal with no defects, and real ones usually fail far below it.", "method": "r²SCAN, PBEsol and RPBE each relaxed the crystal and followed its own path, in VASP 6.6.1 (a patched build), in a cell of 2 atoms with 9,261 k-points and Methfessel–Paxton smearing of 0.2 eV. All values are from plane waves to 600 eV and the PAW datasets W_sv_GW and C_GW_new. Stresses were corrected for the basis's Pulay stress. An optimiser of ours relaxed whatever the load's symmetry leaves free, until what was left should change the stress by about 1% or 0.02 GPa, though a point, even the peak, can be some 6% high where the crystal is about to give way. The highest point was then nudged, within that symmetry, and relaxed again more tightly. A fall of under 2% or 0.12 GPa isn't counted as a peak. The peak is the highest calculated point, so its strain can be off by half a step, and its stress can be about 2% low. The runs had no spin, and at the highest stress a start from parallel moments found no lower state. r²SCAN's path was tested near its highest stress, and further back if it was unstable there. The test took the phonons by finite displacements (Phonopy), at the 16 wavevectors of a supercell of 32 atoms with 216 k-points, and long waves in every direction from the elastic constants under that stress. It misses instabilities at other wavevectors, and any that has healed by that strain. Wavevectors are in the conventional cell's reciprocal vectors. There is no spin–orbit coupling, zero-point motion or temperature.", "known_errors": "Values of this sort haven't been checked against measurements. In a sample of cases, a finer k-mesh with less smearing moved most peaks by under 1%, but several metals' by up to 7%. Where a curve pauses, the mesh can also decide whether that pause counts as the first peak, and so change the value severalfold. Single points in a second code, our DFT code, on the same structures gave most peak stresses within 2%, and all over 1 GPa within 6%. A metal's first slope is less certain than its peak. ", "peak_stress_GPa": {"r2SCAN": 72.0, "PBEsol": 69.2, "RPBE": 65.3}, "agreement": "The methods span 6.7 GPa, or 10% of their mean size.", "strain_at_the_peak_percent": {"r2SCAN": 22.5, "PBEsol": 22.5, "RPBE": 22.5}, "how_the_path_ends": {"r2SCAN, PBEsol and RPBE": "The stress passes through a smooth peak."}, "earlier_instability": "In r²SCAN no tested phonon or long wave is clearly unstable at a strain of 20.0%, where the stress is 98% of its highest.", "unstrained_crystal": {"space_group": "P-6m2 (187)", "conventional_cell_to_which_the_indices_refer": {"r2SCAN": {"a_ang": 2.892, "c_ang": 2.821, "gamma": 120.0}, "PBEsol": {"a_ang": 2.88, "c_ang": 2.813, "gamma": 120.0}, "RPBE": {"a_ang": 2.912, "c_ang": 2.841, "gamma": 120.0}}, "structure_r2SCAN": {"cell_ang": [[0.0, 0.0, 2.892], [0.0, -2.504, -1.446], [2.821, 0.0, 0.0]], "atoms_ang": ["W 0.000 0.000 0.000", "C 1.410 -1.670 0.000"]}}, "path_r2SCAN": {"columns": ["strain_percent", "stress_GPa", "enthalpy_meV_per_atom", "volume_change_percent", "strain_along_x_percent", "strain_along_y_percent", "the_W–C_bond_that_stretches_most_ang"], "rows": ["0.0 | 0.0 | 0.0 | 0.0 | 0.0 | 0.0 | 2.186", "1.0 | 6.47 | 2.1 | 0.5 | -0.1 | -0.3 | 2.191", "2.5 | 15.5 | 12.6 | 1.4 | -0.3 | -0.8 | 2.2", "5.0 | 28.6 | 47.5 | 2.7 | -0.6 | -1.6 | 2.216", "7.5 | 40.1 | 100.8 | 4.0 | -0.9 | -2.3 | 2.234", "10.0 | 49.7 | 169.7 | 5.4 | -1.2 | -3.0 | 2.252", "12.5 | 57.0 | 250.5 | 6.5 | -1.5 | -3.8 | 2.27", "15.0 | 62.7 | 340.4 | 7.5 | -1.8 | -4.8 | 2.288", "17.5 | 67.4 | 437.0 | 8.6 | -2.1 | -5.6 | 2.307", "20.0 | 70.7 | 538.2 | 9.6 | -2.3 | -6.5 | 2.327", "22.5 | 72.0 | 641.2 | 10.1 | -2.6 | -7.8 | 2.344", "25.0 | 71.7 | 743.3 | 10.3 | -2.8 | -9.2 | 2.36", "27.5 | 70.6 | 841.9 | 10.4 | -3.1 | -10.6 | 2.376", "30.0 | 62.7 | 931.9 | 8.3 | -3.5 | -13.7 | 2.379"]}, "tests_of_stability_r2SCAN": {"columns": ["strain_percent", "lowest_phonon", "stiffness_of_the_softest_long_wave_GPa"], "rows": ["20.0 | 3.58 THz at q = (0, 0, 0.5) | 46.5"]}, "path_PBEsol_strain_percent_and_stress_GPa": "0.0 -0.01; 1.0 6.36; 2.5 15.3; 5.0 28.1; 7.5 39.2; 10.0 48.5; 12.5 55.7; 15.0 61.4; 17.5 65.8; 20.0 68.6; 22.5 69.2; 25.0 69.0; 27.5 64.4", "path_RPBE_strain_percent_and_stress_GPa": "0.0 -0.01; 1.0 6.01; 2.5 14.3; 5.0 26.4; 7.5 36.8; 10.0 45.5; 12.5 52.2; 15.0 57.4; 17.5 61.5; 20.0 64.3; 22.5 65.3; 25.0 64.9", "at_the_highest_stress_r2SCAN": {"space_group": "Amm2 (38)", "stresses_xx_yy_zz_yz_xz_xy_GPa_tension_positive": [0.03, 0.02, 72.0, 0.0, 0.0, 0.0], "bonds_in_the_cell_with_their_lengths_unstrained_and_here_ang": ["4 W–C: 2.19 to 2.34", "2 W–C: 2.19 to 2.13"], "structure": {"cell_ang": [[0.0, 0.0, 3.542], [0.0, -2.31, -1.771], [2.749, 0.0, 0.0]], "atoms_ang": ["W 0.000 0.043 0.000", "C 1.374 -1.583 0.000"]}}, "run_times": ["r²SCAN relaxation of the crystal, in VASP, 2 runs (2 atoms): 114 to 256 s each on 16 vCPUs (AMD EPYC).", "r²SCAN relaxations along the path, in VASP, 2 runs (2 atoms): 540 to 1,214 s each on 16 vCPUs (AMD EPYC).", "r²SCAN single point at the peak, and a trial of moments, in VASP (2 atoms): 340 s on 16 vCPUs (AMD EPYC).", "r²SCAN phonons and stiffness of the unstrained crystal, in VASP (32 atoms): 1,684 s on 32 vCPUs (Intel Xeon).", "r²SCAN phonons and stiffness of the strained crystal, in VASP (32 atoms): 4,727 s on 32 vCPUs (Intel Xeon).", "PBEsol relaxation of the crystal, in VASP (2 atoms): 80 s on 16 vCPUs (AMD EPYC).", "PBEsol relaxations along the path, in VASP (2 atoms): 521 s on 16 vCPUs (AMD EPYC).", "RPBE relaxation of the crystal, in VASP (2 atoms): 58 s on 16 vCPUs (AMD EPYC).", "RPBE relaxations along the path, in VASP (2 atoms): 1,109 s on 16 vCPUs (AMD EPYC)."]}